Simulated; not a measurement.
{"material": "I4₁/amd YSi₂(103) on P3₁21 GeO₂(10-10)", "family": "metals on semiconductors and insulators", "design": {"substrate": "GeO2 P3_121", "film": "YSi2", "fit": 1}, "method": "One abrupt interface between two stoichiometric slabs in vacuum, at 0 K, with the film strained to the substrate. Indices are on the axes of each space group's standard setting. Each crystal was relaxed beforehand in r²SCAN+rVV10 in VASP. The learned potential PET-MAD ranked its faces and endings, and with D3 chose the arrangement, and but for magnetic metals and some other magnets set the film's thinning and inner displacements and each slab's far face, which DFT holds as they are. r²SCAN+rVV10 in our DFT code (PAW, 480 eV, dipole correction) relaxed up to 6 Å on each side of the interface, and the same atoms of each slab alone, for up to three pairs of endings. The values are those of the pair with the highest work of separation less the cost of its two cuts, which is the potential's less what the bare slabs gain in DFT. That pair's bare substrate is then looked up in a table, made once beforehand, of the slabs that this library's calculations relaxed for the same cut of that face. The lowest in the same cell and on the same k-mesh is taken, unless one on another mesh, or in a smaller cell that tiles this one, is clearly lower. Any with more paired anions is passed over. The table's slab is run as it stands, in this cell and on this k-mesh, and here it's 0.55 J/m² lower than the search's own. So the work of separation, the substrate's bare levels and the dipole are that slab's. The bare film is the search's own, and may not be its lowest. The field that carries the joined cell's band edges to the interface is still fitted with the search's own slab. Band edges are those of the unstrained bulk crystals in HSE06, plus any spin–orbit shift, lined up by the atoms' potentials in each slab's middle, and followed to the interface along any field there. The spin–orbit shifts of GeO₂ are from r²SCAN in VASP.", "check_against_measurements": {"summary": "The barriers were compared with published measurements on 249 pairs, whatever face was measured and with a pair's two barriers related by its measured gap, and were 0.45 eV off for electrons and 0.53 for holes (root mean square), with the largest misses on wide gaps. Their differences between two substrates under one metal beat predicting none, though for electrons only narrowly without the gaps of over 5 eV, but those between two metals on one substrate didn't: they were 0.44 eV off against 0.38, though 70% of those measured at 0.2 eV or more had the right sign. The works were compared with those of 62 pairs, mostly from liquid drops on ceramics or glass and then raised by 28% (the median by which the solid metals' calculated surface energies exceed their liquids' measured surface tensions), and were 0.76 J/m² too high on average, most of all on nitrides, SiC and diamond, and their differences were worse than predicting none (1.04 against 0.54 J/m²). The dipole is unchecked. Where two metals' barriers were calculated to differ by 0.65 eV or more, the measured difference was typically a third of that, so a ranking of metals is the calculation's, and may not hold in real contacts. The 25 electron barriers that were calculated at 0.6 eV or less, with 1.5 eV or more for holes, were 0.5 eV too low on average. About a fifth of the library was added after this comparison: most of its magnets, ordered alloys and semimetals, every crystal of over 24 atoms, and those with Pr, Nd or a noble gas. Eleven electron barriers with those metals, seven of them Cr's, were then 0.77 eV off, or 0.43 without Cr on BN, which was 2.2 eV too low. Three more were stopped unfinished.", "properties": {"electron barrier": {"bar": "missed, with an error in a change of substrate of 0.63 eV, against a bar of 0.40 and 1.31 for predicting no change", "least_change_taken_as_resolved": "0.65 eV"}, "hole barrier": {"bar": "missed, with an error in a change of substrate of 0.80 eV, against a bar of 0.40 and 1.71 for predicting no change", "least_change_taken_as_resolved": "0.8 eV"}}, "failed": {"a barrier's change between two metals on one substrate": "an error of 0.44 eV, against a bar of 0.40 and 0.38 for predicting no change", "work of separation": "an error in a change of 1.04 J/m², against a bar of 0.45 and 0.54 for predicting no change"}}, "known_limit": "Against measurements of liquid metals on crystals with a gap, this method's works of separation did worse than predicting no change. They are those of ideal, clean faces, and can be many times the measured ones, above all on diamond, SiC and nitrides.", "warnings": ["Nothing tests how far the two crystals would react in time, or whether this interface could be grown. Other faces, endings or oxygen contents can give very different values."], "caution": "Some of these results are doubtful; see the notes after them.", "substrate": {"formula": "GeO2", "space_group": "P3_121", "lattice_lengths_A": [4.927, 4.927, 5.651], "face": "(10-10)", "cells_in_the_ending": 1, "outer_planes_before_relaxing": "O, GeO at 0.5 Å, GeO at 1.2 Å, O at 1.6 Å", "on_the_relaxed_bare_face": "each element's outermost atom lies at a depth of 0.0 Å for O and 0.6 Å for Ge", "hse06_gap_eV": 5.43, "r2scan_rvv10_gap_without_spin_orbit_coupling_eV": 4.14, "spin_orbit_coupling_included": true, "bare_ionisation_energy_eV": 9.72, "bare_electron_affinity_eV": 4.28}, "film": {"formula": "YSi2", "space_group": "I4_1/amd", "lattice_lengths_A": [3.953, 3.953, 14.593], "face": "(103)", "cells_in_the_ending": 1, "outer_planes_before_relaxing": "Si, YSi at 0.8 Å, YSi at 1.6 Å, Si at 2.3 Å", "on_the_relaxed_bare_face": "each element's outermost atom lies at a depth of 0.0 Å for Si and 0.8 Å for Y", "note": "The lattice lengths are the unstrained crystal's, and the bare levels the strained film's.", "bare_work_function_eV": 4.28}, "fit": "3 cells of YSi₂(103) on 4 of GeO₂(10-10), with [33-1] along [0001], in 111.4 Å² and 252 atoms; the film is strained by +4.3% and −4.2% in the plane and +0.5% along its normal", "values": {"electron_barrier_eV": 0.93, "hole_barrier_eV": 4.5, "work_of_separation_J_per_m2": 1.71, "shortest_distance_across_A": 1.67, "interface_dipole_eV": -0.93}, "standard_errors": {}, "definitions": {"electron_barrier_eV": "The substrate's conduction edge less the Fermi level.", "hole_barrier_eV": "The Fermi level less the substrate's valence edge.", "work_of_separation_J_per_m2": "The energy to part the interface into two relaxed slabs, with the film still strained.", "shortest_distance_across_A": "The shortest distance between an atom of the substrate and one of the film.", "interface_dipole_eV": "How far joining raises the film's levels against the substrate's, from where a common vacuum level puts them."}, "search": ["the learned potential PET-MAD, with D3's dispersion, relaxed 64 placings of 2 pairs of endings, and has a work of separation of 2.27 J/m² for this one, against its own bare slabs", "GeO₂ ends, before relaxing and in one cell of its face, in O, GeO at 0.5 Å, GeO at 1.2 Å, O at 1.6 Å", "YSi₂ ends, before relaxing and in one cell of its face, in Si, YSi at 0.8 Å, YSi at 1.6 Å, Si at 2.3 Å"], "other_endings": ["with GeO₂ ending in O, Ge at 0.4 Å, O at 0.7 Å, O at 1.7 Å, the search's own cells rank 1.14 J/m² behind in the same DFT, and that pair was taken no further"], "bonding": "shortest distance across 1.67 Å (Si–O, the film's atom first); contacts within 1.17 times their covalent radii and 0.7 Å of both atoms' shortest: Si–O 2.7 per nm² at 1.67–1.71 Å, Y–O 6.3 per nm² at 2.23–2.38 Å, Si–Ge 0.9 per nm² at 2.37 Å", "structure": {"cell_A": [[0.0, 11.301, 0.0], [-9.855, -5.651, 0.0], [0.0, 0.0, 46.08]], "symbols": "O Ge O O O Ge Ge O O O Ge O O O Ge Ge O O O Ge O O O Ge Ge O O O Ge O O O Ge Ge O O O Ge O O O Ge Ge O O O Ge O O O Ge Ge O O O Ge O O O Ge Ge O O O Ge O O O Ge Ge O O O Ge O O O Ge Ge O O O Ge O O O Ge Ge O O O Ge O O O Ge Ge O O O Ge O O O Ge Ge O O O Ge O O O Ge Ge O O O Ge O O O Ge Ge O O O Ge O O O Ge Ge O O O Ge O O O Ge Ge O O O Ge O O O Ge Ge O O O Ge O O O Ge Ge O O O Ge O O O Ge Ge O O O Ge O O O Ge Ge O O Si Si Y Y Si Si Si Si Y Y Si Si Si Si Y Y Si Si Si Si Y Y Si Si Si Si Y Y Si Si Si Si Y Y Si Si Si Si Y Y Si Si Si Si Y Y Si Si Si Si Y Y Si Si Si Si Y Y Si Si Si Si Y Y Si Si Si Si Y Y Si Si", "substrate_atoms": 180, "positions_from_the_learned_potential_A": [[-1.48, 0.46, 6.88], [-5.71, 1.81, 7.78], [-0.93, 3.27, 6.85], [-4.05, 1.37, 8.13], [-3.2, 4.32, 8.26], [-1.56, 4.6, 7.78], [-4.01, -0.08, 9.15], [-0.7, 4.96, 9.31], [-1.46, 2.23, 9.33], [-3.31, 0.39, 10.66], [-2.27, 1.8, 10.8], [-3.22, 3.22, 11.15], [-1.17, 1.4, 12.11], [-0.56, 4.26, 12.46], [-3.83, 3.77, 12.69], [-1.36, 0.0, 13.15], [-3.02, 5.16, 13.38], [-3.63, 2.37, 13.74], [-0.74, 0.49, 14.7], [-4.66, 1.88, 15.05], [-0.74, 3.28, 15.41], [-3.63, 1.4, 16.37], [-3.02, 4.26, 16.73], [-1.36, 3.77, 16.96], [-3.83, -0.0, 17.42], [-0.56, 5.16, 17.65], [-1.17, 2.37, 18.0], [-3.2, 0.49, 18.97], [-2.2, 1.88, 19.32], [-3.2, 3.28, 19.67], [-1.17, 1.4, 20.64], [-0.56, 4.26, 20.99], [-3.83, 3.77, 21.23], [-1.37, -0.01, 21.65], [-3.02, 5.15, 21.92], [-3.71, 2.39, 22.29], [-0.64, 0.4, 23.2], [-4.75, 1.89, 23.58], [-0.87, 3.18, 23.85], [-3.64, 1.4, 24.82], [-3.11, 4.37, 25.04], [-1.58, 3.64, 25.34], [-3.76, 0.08, 26.01], [-0.53, 4.57, 26.48], [-1.57, 2.31, 26.58], [-1.48, 6.11, 6.88], [-5.71, 7.46, 7.78], [-0.93, 8.92, 6.85], [-4.05, 7.02, 8.13], [-3.2, -1.33, 8.26], [-1.56, 10.25, 7.78], [-4.01, 5.57, 9.15], [-0.7, 10.61, 9.31], [-1.46, 7.88, 9.33], [-3.31, 6.05, 10.66], [-2.27, 7.45, 10.8], [-3.22, 8.87, 11.15], [-1.17, 7.05, 12.11], [-0.56, 9.91, 12.46], [-3.83, -1.88, 12.69], [-1.36, 5.65, 13.15], [-3.02, -0.49, 13.38], [-3.63, 8.02, 13.74], [-0.74, 6.14, 14.7], [-4.66, 7.53, 15.05], [-0.74, 8.93, 15.41], [-3.63, 7.05, 16.37], [-3.02, -1.4, 16.73], [-1.36, 9.42, 16.96], [-3.83, 5.65, 17.42], [-0.56, 10.81, 17.65], [-1.17, 8.02, 18.0], [-3.2, 6.14, 18.97], [-2.2, 7.53, 19.32], [-3.2, 8.93, 19.67], [-1.17, 7.05, 20.64], [-0.56, 9.91, 20.99], [-3.83, -1.88, 21.23], [-1.37, 5.65, 21.66], [-3.01, -0.5, 21.94], [-3.68, 8.04, 22.3], [-0.72, 6.06, 23.24], [-4.68, 7.52, 23.62], [-0.9, 8.71, 24.11], [-3.6, 7.14, 24.94], [-3.15, -1.45, 25.36], [-1.47, 9.42, 25.56], [-3.56, 5.79, 26.1], [-0.76, -0.32, 25.9], [-1.13, 8.69, 27.15], [-6.4, 6.11, 6.88], [-0.78, 1.81, 7.78], [-5.86, -2.38, 6.85], [-8.98, -4.28, 8.13], [-8.13, -1.33, 8.26], [-6.49, -1.05, 7.78], [-8.94, 5.57, 9.15], [-5.63, -0.69, 9.31], [-6.39, -3.42, 9.33], [-8.24, 6.05, 10.66], [-7.2, -3.85, 10.8], [-8.15, -2.43, 11.15], [-6.1, 7.05, 12.11], [-5.49, -1.4, 12.46], [-8.75, -1.88, 12.69], [-6.29, 5.65, 13.15], [-7.95, -0.49, 13.38], [-8.56, -3.28, 13.74], [-5.66, 6.14, 14.7], [-9.59, -3.77, 15.05], [-5.66, -2.37, 15.41], [-8.56, -4.26, 16.37], [-7.95, -1.4, 16.73], [-6.29, -1.88, 16.96], [-8.75, 5.65, 17.42], [-5.49, -0.49, 17.65], [-6.1, -3.28, 18.0], [-8.13, 6.14, 18.97], [-7.13, -3.77, 19.32], [-8.13, -2.37, 19.67], [-6.1, 7.05, 20.64], [-5.49, -1.4, 20.99], [-8.75, -1.88, 21.23], [-6.29, 5.65, 21.66], [-7.96, -0.49, 21.92], [-8.52, -3.24, 22.35], [-5.67, 6.13, 23.24], [-9.62, -3.8, 23.56], [-5.74, -2.42, 24.03], [-8.84, -4.08, 25.16], [-7.98, -1.25, 25.5], [-6.28, -1.79, 25.54], [-8.89, 5.62, 26.13], [-5.48, -0.36, 26.16], [-6.54, -3.1, 26.73], [-6.4, 0.46, 6.88], [-0.78, 7.46, 7.78], [-5.86, 3.27, 6.85], [-8.98, 1.37, 8.13], [-8.13, 4.32, 8.26], [-6.49, 4.6, 7.78], [-8.94, -0.08, 9.15], [-5.63, 4.96, 9.31], [-6.39, 2.23, 9.33], [-8.24, 0.39, 10.66], [-7.2, 1.8, 10.8], [-8.15, 3.22, 11.15], [-6.1, 1.4, 12.11], [-5.49, 4.26, 12.46], [-8.75, 3.77, 12.69], [-6.29, 0.0, 13.15], [-7.95, 5.16, 13.38], [-8.56, 2.37, 13.74], [-5.66, 0.49, 14.7], [-9.59, 1.88, 15.05], [-5.66, 3.28, 15.41], [-8.56, 1.4, 16.37], [-7.95, 4.26, 16.73], [-6.29, 3.77, 16.96], [-8.75, 0.0, 17.42], [-5.49, 5.16, 17.65], [-6.1, 2.37, 18.0], [-8.13, 0.49, 18.97], [-7.13, 1.88, 19.32], [-8.13, 3.28, 19.67], [-6.1, 1.4, 20.64], [-5.49, 4.26, 20.99], [-8.75, 3.77, 21.23], [-6.31, -0.0, 21.65], [-7.93, 5.15, 21.93], [-8.62, 2.41, 22.32], [-5.74, 0.49, 23.23], [-9.61, 1.82, 23.62], [-5.75, 3.24, 24.09], [-8.57, 1.41, 24.95], [-7.97, 4.44, 25.17], [-6.32, 4.04, 25.51], [-8.71, 0.36, 26.37], [-5.46, 5.47, 26.13], [-6.17, 3.0, 26.98], [-0.6, -0.25, 39.23], [-8.34, -2.29, 38.61], [-0.04, 8.23, 38.42], [-7.84, 6.12, 37.78], [-6.12, -2.22, 37.93], [-0.79, 10.7, 36.97], [-1.97, 8.68, 36.23], [-9.74, -4.7, 35.44], [-8.04, -1.78, 35.48], [-9.23, 3.72, 34.66], [-7.52, 6.66, 34.72], [-2.18, 8.31, 33.95], [-6.6, -3.07, 33.19], [-1.21, 9.93, 32.39], [-9.45, -4.23, 32.52], [-0.75, 7.03, 31.74], [-8.86, 4.32, 31.46], [-7.03, -3.68, 30.85], [-9.3, -4.08, 29.63], [-2.62, 7.52, 29.45], [-1.06, 10.15, 29.29], [-8.75, -2.73, 27.05], [-0.52, 7.42, 28.21], [-8.26, 5.53, 28.39], [-7.17, 3.51, 39.23], [-5.06, 7.12, 38.61], [-6.61, 0.7, 38.42], [-4.55, 4.23, 37.78], [-2.83, 7.19, 37.93], [-7.36, 3.17, 36.97], [-8.54, 1.15, 36.23], [-6.46, 4.72, 35.44], [-4.76, 7.64, 35.48], [-5.94, 1.84, 34.66], [-4.24, 4.78, 34.72], [-8.75, 0.78, 33.95], [-3.31, 6.35, 33.19], [-7.86, 2.39, 32.43], [-6.15, 5.25, 32.41], [-7.34, -0.53, 31.8], [-5.65, 2.37, 31.63], [-3.6, 5.92, 30.84], [-4.8, 3.96, 29.98], [-9.29, -0.05, 29.62], [-7.56, 2.72, 29.28], [-5.59, 6.73, 28.12], [-7.24, -0.19, 28.59], [-4.71, 3.0, 27.91], [-3.88, 1.63, 39.23], [-1.77, 5.24, 38.61], [-3.32, -1.18, 38.42], [-1.27, 2.35, 37.78], [-9.4, -0.34, 37.93], [-4.08, 1.28, 36.97], [-5.25, -0.74, 36.23], [-3.17, 2.83, 35.44], [-1.47, 5.76, 35.48], [-2.66, -0.05, 34.66], [-0.95, 2.9, 34.72], [-5.47, -1.11, 33.95], [-0.03, 4.46, 33.19], [-4.52, 0.49, 32.48], [-2.83, 3.38, 32.3], [-4.01, 8.89, 31.75], [-2.36, 0.52, 31.55], [-0.25, 3.83, 30.89], [-1.8, 1.94, 29.66], [-6.08, -1.96, 29.59], [-4.56, 0.56, 29.59], [-1.98, 4.8, 28.53], [-3.95, -2.09, 28.61], [-2.83, 1.72, 27.52]], "relaxed_positions_A": [[-1.48, 0.46, 6.88], [-5.71, 1.81, 7.78], [-0.93, 3.27, 6.85], [-4.05, 1.37, 8.13], [-3.2, 4.32, 8.26], [-1.56, 4.6, 7.78], [-4.01, -0.08, 9.15], [-0.7, 4.96, 9.31], [-1.46, 2.23, 9.33], [-3.31, 0.39, 10.66], [-2.27, 1.8, 10.8], [-3.22, 3.22, 11.15], [-1.17, 1.4, 12.11], [-0.56, 4.26, 12.46], [-3.83, 3.77, 12.69], [-1.36, 0.0, 13.15], [-3.02, 5.16, 13.38], [-3.63, 2.37, 13.74], [-0.74, 0.49, 14.7], [-4.66, 1.88, 15.05], [-0.74, 3.28, 15.41], [-3.63, 1.4, 16.37], [-3.02, 4.26, 16.73], [-1.36, 3.77, 16.96], [-3.83, 0.0, 17.42], [-0.56, 5.16, 17.65], [-1.17, 2.37, 18.0], [-3.2, 0.49, 18.97], [-2.2, 1.88, 19.32], [-3.2, 3.28, 19.67], [-1.17, 1.4, 20.64], [-0.56, 4.26, 20.99], [-3.83, 3.77, 21.23], [-1.37, -0.01, 21.67], [-3.01, 5.16, 21.91], [-3.71, 2.39, 22.27], [-0.7, 0.41, 23.23], [-4.73, 1.89, 23.6], [-0.82, 3.19, 23.94], [-3.6, 1.37, 24.79], [-3.12, 4.31, 25.03], [-1.64, 3.51, 25.43], [-3.68, 0.01, 25.97], [-0.66, 4.4, 26.62], [-1.57, 2.03, 26.47], [-1.48, 6.11, 6.88], [-5.71, 7.46, 7.78], [-0.93, 8.92, 6.85], [-4.05, 7.02, 8.13], [-3.2, -1.33, 8.26], [-1.56, 10.25, 7.78], [-4.01, 5.57, 9.15], [-0.7, 10.61, 9.31], [-1.46, 7.88, 9.33], [-3.31, 6.05, 10.66], [-2.27, 7.45, 10.8], [-3.22, 8.87, 11.15], [-1.17, 7.05, 12.11], [-0.56, 9.91, 12.46], [-3.83, -1.88, 12.69], [-1.36, 5.65, 13.15], [-3.02, -0.49, 13.38], [-3.63, 8.02, 13.74], [-0.74, 6.14, 14.7], [-4.66, 7.53, 15.05], [-0.74, 8.93, 15.41], [-3.63, 7.05, 16.37], [-3.02, -1.4, 16.73], [-1.36, 9.42, 16.96], [-3.83, 5.65, 17.42], [-0.56, 10.81, 17.65], [-1.17, 8.02, 18.0], [-3.2, 6.14, 18.97], [-2.2, 7.53, 19.32], [-3.2, 8.93, 19.67], [-1.17, 7.05, 20.64], [-0.56, 9.91, 20.99], [-3.83, -1.88, 21.23], [-1.35, 5.65, 21.69], [-3.02, -0.49, 21.91], [-3.65, 8.02, 22.25], [-0.68, 6.11, 23.24], [-4.65, 7.52, 23.6], [-0.71, 8.84, 23.96], [-3.55, 7.11, 24.87], [-3.05, -1.47, 25.19], [-1.46, 9.19, 25.49], [-3.53, 5.77, 26.06], [-0.69, -0.79, 26.39], [-1.23, 7.78, 26.53], [-6.4, 6.11, 6.88], [-0.78, 1.81, 7.78], [-5.86, -2.38, 6.85], [-8.98, -4.28, 8.13], [-8.13, -1.33, 8.26], [-6.49, -1.05, 7.78], [-8.94, 5.57, 9.15], [-5.63, -0.69, 9.31], [-6.39, -3.42, 9.33], [-8.24, 6.05, 10.66], [-7.2, -3.85, 10.8], [-8.15, -2.43, 11.15], [-6.1, 7.05, 12.11], [-5.49, -1.4, 12.46], [-8.75, -1.88, 12.69], [-6.29, 5.65, 13.15], [-7.95, -0.49, 13.38], [-8.56, -3.28, 13.74], [-5.66, 6.14, 14.7], [-9.59, -3.77, 15.05], [-5.66, -2.37, 15.41], [-8.56, -4.26, 16.37], [-7.95, -1.4, 16.73], [-6.29, -1.88, 16.96], [-8.75, 5.65, 17.42], [-5.49, -0.49, 17.65], [-6.1, -3.28, 18.0], [-8.13, 6.14, 18.97], [-7.13, -3.77, 19.32], [-8.13, -2.37, 19.67], [-6.1, 7.05, 20.64], [-5.49, -1.4, 20.99], [-8.75, -1.88, 21.23], [-6.29, 5.65, 21.68], [-7.95, -0.5, 21.9], [-8.56, -3.25, 22.35], [-5.66, 6.13, 23.23], [-9.63, -3.82, 23.61], [-5.72, -2.43, 23.93], [-8.91, -4.23, 25.19], [-7.96, -1.26, 25.42], [-6.26, -1.79, 25.46], [-8.88, 5.53, 26.27], [-5.41, -0.38, 26.03], [-6.5, -3.1, 26.62], [-6.4, 0.46, 6.88], [-0.78, 7.46, 7.78], [-5.86, 3.27, 6.85], [-8.98, 1.37, 8.13], [-8.13, 4.32, 8.26], [-6.49, 4.6, 7.78], [-8.94, -0.08, 9.15], [-5.63, 4.96, 9.31], [-6.39, 2.23, 9.33], [-8.24, 0.39, 10.66], [-7.2, 1.8, 10.8], [-8.15, 3.22, 11.15], [-6.1, 1.4, 12.11], [-5.49, 4.26, 12.46], [-8.75, 3.77, 12.69], [-6.29, 0.0, 13.15], [-7.95, 5.16, 13.38], [-8.56, 2.37, 13.74], [-5.66, 0.49, 14.7], [-9.59, 1.88, 15.05], [-5.66, 3.28, 15.41], [-8.56, 1.4, 16.37], [-7.95, 4.26, 16.73], [-6.29, 3.77, 16.96], [-8.75, 0.0, 17.42], [-5.49, 5.16, 17.65], [-6.1, 2.37, 18.0], [-8.13, 0.49, 18.97], [-7.13, 1.88, 19.32], [-8.13, 3.28, 19.67], [-6.1, 1.4, 20.64], [-5.49, 4.26, 20.99], [-8.75, 3.77, 21.23], [-6.3, -0.0, 21.67], [-7.94, 5.16, 21.91], [-8.55, 2.35, 22.21], [-5.73, 0.51, 23.23], [-9.51, 1.84, 23.57], [-5.74, 3.25, 24.09], [-8.35, 1.42, 24.79], [-7.96, 4.39, 25.27], [-6.27, 4.04, 25.54], [-8.57, 0.41, 26.25], [-5.42, 5.5, 26.1], [-6.06, 3.03, 27.01], [-0.57, -0.17, 39.26], [-8.31, -2.21, 38.63], [-0.01, 8.32, 38.45], [-7.81, 6.2, 37.8], [-6.09, -2.14, 37.95], [-0.77, 10.79, 36.99], [-1.94, 8.77, 36.25], [-9.72, -4.62, 35.46], [-8.02, -1.69, 35.5], [-9.2, 3.81, 34.68], [-7.5, 6.75, 34.74], [-2.16, 8.4, 33.98], [-6.57, -2.98, 33.22], [-1.23, 9.97, 32.41], [-9.4, -4.1, 32.5], [-0.76, 7.07, 31.83], [-8.87, 4.35, 31.56], [-6.96, -3.54, 30.91], [-9.28, -3.81, 29.61], [-2.58, 7.56, 29.44], [-1.01, 10.34, 29.38], [-8.72, -2.73, 26.99], [-0.57, 7.54, 28.09], [-8.18, 5.69, 28.53], [-7.14, 3.6, 39.26], [-5.03, 7.21, 38.63], [-6.58, 0.78, 38.45], [-4.53, 4.32, 37.8], [-2.8, 7.28, 37.95], [-7.34, 3.25, 36.99], [-8.51, 1.23, 36.25], [-6.43, 4.8, 35.46], [-4.73, 7.72, 35.5], [-5.92, 1.92, 34.68], [-4.21, 4.87, 34.74], [-8.73, 0.86, 33.98], [-3.29, 6.43, 33.22], [-7.82, 2.45, 32.45], [-6.1, 5.37, 32.44], [-7.31, -0.45, 31.82], [-5.62, 2.46, 31.65], [-3.57, 5.98, 30.85], [-4.81, 4.05, 29.98], [-9.29, 0.22, 29.57], [-7.57, 2.81, 29.32], [-5.52, 6.82, 28.08], [-7.22, -0.11, 28.57], [-4.6, 3.03, 27.91], [-3.86, 1.71, 39.26], [-1.74, 5.32, 38.63], [-3.3, -1.1, 38.45], [-1.24, 2.44, 37.8], [-9.37, -0.26, 37.95], [-4.05, 1.37, 36.99], [-5.23, -0.65, 36.25], [-3.15, 2.92, 35.46], [-1.45, 5.84, 35.5], [-2.63, 0.04, 34.68], [-0.93, 2.98, 34.74], [-5.44, -1.02, 33.98], [-0.0, 4.55, 33.22], [-4.51, 0.57, 32.48], [-2.79, 3.48, 32.3], [-3.99, 8.95, 31.75], [-2.32, 0.6, 31.6], [-0.12, 4.02, 30.89], [-1.79, 2.02, 29.68], [-6.06, -1.9, 29.54], [-4.54, 0.62, 29.63], [-1.98, 4.79, 28.54], [-3.9, -2.02, 28.63], [-2.79, 1.62, 27.54]], "largest_force_eV_per_A": 0.045}, "notes_on_the_results": {"warnings": ["The joined cell has rearranged, moving an atom of Si in YSi₂ by 2.1 Å, and another search could end elsewhere.", "The crystals have begun to react or mix, and the values include that. These atoms have lost at least half of their shortest bonds to their own crystal, and are bonded to the other: 1 O of GeO₂ (from Ge to Y) and 1 Y of YSi₂ (from Si to O).", "Alone, the slab of GeO₂ has rearranged, moving an atom of O by 2.2 Å. Its bare levels are that slab's, and the work is measured against it.", "The method joins the film to the table's slab again only where under 0.5 J/m² of work is left, so this joined cell is the search's own, and may not be the lowest. A lower one would have a higher work, and could have another line-up and dipole.", "The comparison with measurements had each search's own bare slabs and joined cell, so it doesn't test a work that is found this way."]}, "run_times": ["structure search with the learned potential PET-MAD and D3 (252 atoms): 956 s on 16 vCPUs (Intel Xeon).", "r²SCAN+rVV10 potentials and edges of a bulk crystal in our DFT code (9 atoms): 4 s on 16 vCPUs (AMD EPYC).", "HSE06 band edges of a bulk crystal in our DFT code (9 atoms): 9 s on 16 vCPUs (AMD EPYC).", "r²SCAN+rVV10 relaxation of a slab in our DFT code, 5 runs (72 to 252 atoms): 88 to 993 s each on 16 vCPUs (AMD EPYC, Intel Xeon).", "r²SCAN+rVV10 single point of a slab in our DFT code, 4 runs (180 to 252 atoms): 160 to 657 s each on 60 vCPUs (AMD EPYC, Intel Xeon).", "r²SCAN+rVV10 single point of a slab in our DFT code (72 atoms): 47 s on 16 vCPUs (AMD EPYC).", "r²SCAN+rVV10 single point of the table's slab in our DFT code (180 atoms): 83 s on 60 vCPUs (Intel Xeon).", "HSE06 band edges of GeO₂, at listed points and over the zone, in our DFT code (9 atoms): 12 s on 16 vCPUs (Intel Xeon)."]}